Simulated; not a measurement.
{"series": "Thermal ALD from WOF4 and Si2H6", "what_changes": "the film or its face", "about": "These values are gathered from the members' own records, and the series may have further members that aren't given here. A pair of members is compared in the methods that have both. The methods disagree on it if two put it in opposite orders, each by more than any stated margin, and it's otherwise too close to tell if one is within that margin. Signs are counted likewise. A percentage is null where the mean size is within the margin. Agreement between methods doesn't show that they're right.", "quantities": [{"quantity": "the lowest temperature at which the film grows, limited or not, in K", "methods_and_checks": ["Our own mean-field simulations of thermal ALD on one face of the film, every 25 °C from 50 to 650 °C, with rate constants from plane-wave DFT: rev-vdW-DF2's structures and vibrations, and each functional's single points. Doses are 10 Pa of the precursor for 2 s and 100 Pa of each co-reactant for 10 s. optB88-vdW is close kin to rev-vdW-DF2, and RPBE has no dispersion, which can give a molecule a false barrier to landing. The model has only the film's own surface and buries free carbon only where a quantity says so, so it can miss the decomposition that ends a real window. It assumes that by-products never return, so that an uphill cycle can run, that a dose of Si or B limits itself, and that just one layer of a compound film can react in a cycle, and mixes freely. It also assumes that H and a co-reactant's own species don't crowd the precursor's, though in DFT's layers they do. Many windows rest on that, so a note gives rev-vdW-DF2's value with shared crowding where it differs. Each cycle has its own list of steps, whose choice can change a carbon-bearing precursor's growth hundreds of times, and decide whether there is any. A full layer can jam, since a step's products need their whole size in it, which can give a false lack of growth. Growth can be very sensitive to those sizes: making one residue 7% smaller cut one cycle's a hundredfold, and giving fragments that differ only in H their own sizes, in place of one, moved some onsets by over 200 K, in several functionals alike. Growth counts as the film's where it's near its composition, the precursor doesn't go on depositing with its residues, and no one foreign solid stays favoured, with over one atom a nm² of its foreign elements on the face, through all the doses (in unlimited growth, the precursor's) of the last cycle, or of most of the last ones where they swing. One usually is after some dose, so a real film may be impure. Growth doesn't count as self-limited where a longer dose of the precursor, or of a co-reactant with Al or Zn, was found to raise the deposit steeply, to several layers. All four functionals put every checked deposition from a halide, a carbonyl or RuO4 too far uphill, by about half of its enthalpy's mean size, so a lack of growth, or etching, may be false even where they agree. This model missed our pass mark against published processes (70% of each outcome right, and temperatures within 50 K, better than guessing their median and 75% in order). So did an earlier version, whose cases guided its changes. It ran at its own doses, on flat faces, and is fitted to no case, but wasn't built blind to any. Growth counted, self-limited or not, at any temperature that the paper tried, unless one foreign solid stayed favoured. The figures are rev-vdW-DF2's. Its new cases are too few for a pass. Of 6 processes that grew the metal, it grew it in 3, but all of those are just old cases with one more dose. In 6 that grew an oxide or a nitride, it grew no metal, but nothing else either. For 7 precursors, its temperatures of decomposition were a mean 219 K from the published ones (42% of the absolute temperature; +162 K with its sign), or 120 K (23%; +40 K) if their carbon can become graphite, against 85 K for guessing their median. Many of the published ones are only upper bounds, and one is disputed. On the old cases, which are no test of the changes, it grew the metal in 19 of the 24 that did (RPBE in 4, and rev-vdW-DF2 in 2 if every adsorbate crowds every other), and wrongly in 3 of the 11 that didn't. It was off by 78 K (16%; +58 K) in 18 lowest reported temperatures of growth, against 47 K for guessing, and by 267 K (50%; +255 K) in 8 of decomposition, or 126 K (24%; +37 K) with graphite, against 86 K. Temperatures outside 50 to 650 °C count as those ends, and without graphite 9 of the 15 precursors didn't decompose below 650 °C. Most of the processes that grew the metal burn the ligands of Ru, Rh or Ir, and none confirms the model's growth from a chloride, or of a silicide or an aluminide. The model also missed our pass mark on published processes for Co, Cu, Ni, Pt, W and four nitrides, with no silicide or aluminide among them. They were listed beforehand, but the model was then changed after runs on closely related cycles, and a few weren't calculated. In rev-vdW-DF2 it grew the metal in 13 of 15 that did (7 if every adsorbate crowds every other, and 4 in RPBE), though two of those were only a Cu precursor's own decomposition. The count stayed at 13 until more of nitrogen's steps were added, which made it 14, but that came after these results had been seen, so the gain is no test. It grew the metal in just 2 of 12 more that had been set aside as poorer tests. It grew a conducting nitride in 2 of 10 that did, and only from 450 °C. Of 28 that gave an oxide, another nitride or nothing, it wrongly grew the conductor in 11 (4 with that crowding), and nothing in 14. With O₂ or O₃ as the only co-reactant, all 12 processes of Co, Cu, Ni and W really gave oxides, but it gave the metal in 7. It was off by a mean 122 K (23% of the absolute temperature; +89 K with its sign) in 11 lowest reported temperatures of growth, most of all on the nitrides, against 79 K for guessing their median. In 11 temperatures of decomposition, many only bounds and none on Cu or Ni, it was off by 264 K (51%; +264 K), or 135 K (26%; +84 K) with graphite, against 66 K. Those figures count as 650 °C the 2 that didn't grow below that, and the 7 that didn't decompose (1 with graphite)."], "members": [{"member": "W(110)", "note": "With shared crowding, 848 K. The cycles already deposit from 398 K in rev-vdW-DF2 (solid WSi2), 498 K in r²SCAN+rVV10 (solid SiO2), 423 K in optB88-vdW (solid SiO2) and 398 K in RPBE (solid WSi2), and only the favouring of that solid keeps this from counting. How much of it would form wasn't calculated. At 300 °C rev-vdW-DF2 favours solid WSi2 after Si2H6, by 0.57 eV an atom. The model keeps such atoms on top, for another dose to remove, so a real film may be less pure, or that solid. SiO or WO2F2 leaves as fast as its vapour pressure in the model allows at 100 to 150 and 550 to 650 °C in rev-vdW-DF2; 200 to 275 °C in r²SCAN+rVV10; 150 to 225 and 550 to 650 °C in optB88-vdW; 425 to 500 °C in RPBE. That rate is an upper bound, and the pressure can be several powers of ten off, so any etching, onset or end of growth there is unsure. At 100 to 125 °C in rev-vdW-DF2 the cycles don't settle, but swing, and their mean is given. Such swings need the model's uniform layer, and may not be real. Near or below the simulated amounts of O*, DFT's layers rebuild the face or react, so their saturation is unsure, and a real face may go on reacting.", "rev-vdW-DF2": 448.0, "r²SCAN+rVV10": 548.0, "optB88-vdW": 498.0, "RPBE": 448.0}, {"member": "tetragonal WSi₂(112)", "note": "None up to 923 K in r²SCAN+rVV10 and RPBE. With shared crowding, 873 K. The cycles already deposit from 848 K in rev-vdW-DF2 (solid SiO2) and 848 K in optB88-vdW (solid SiO2), and only the favouring of that solid keeps this from counting. How much of it would form wasn't calculated. SiO leaves as fast as its vapour pressure in the model allows at 550 to 600 °C in rev-vdW-DF2; 550 to 650 °C in optB88-vdW. That rate is an upper bound, and the pressure can be several powers of ten off, so any etching, onset or end of growth there is unsure. Near or below the simulated amounts of F*, O* and Si*, DFT's layers rebuild the face or react, so their saturation is unsure, and a real face may go on reacting.", "rev-vdW-DF2": 898.0, "optB88-vdW": 923.0}], "agreement": {"margin": 25.0, "all methods but RPBE": {"on_each_member's_sign": {"agree": 2, "disagree": 0}, "on_each_pair's_order": {"agree": 1, "disagree": 0}}, "all methods": {"on_each_member's_sign": {"agree": 2, "disagree": 0}, "on_each_pair's_order": {"agree": 1, "disagree": 0}}, "optB88-vdW against rev-vdW-DF2": {"on_each_member's_sign": {"agree": 2, "disagree": 0}, "on_each_pair's_order": {"agree": 1, "disagree": 0}, "mean_difference": 37.5, "mean_absolute_difference_as_percent_of_the_mean_size": 5.6, "mean_absolute_difference_in_changes_between_members_as_percent_of_their_mean_size": 5.6}}}, {"quantity": "the width of the film's window of self-limited growth up to 400 °C, in K (25 for each temperature in it)", "methods_and_checks": ["Our own mean-field simulations of thermal ALD on one face of the film, every 25 °C from 50 to 650 °C, with rate constants from plane-wave DFT: rev-vdW-DF2's structures and vibrations, and each functional's single points. Doses are 10 Pa of the precursor for 2 s and 100 Pa of each co-reactant for 10 s. optB88-vdW is close kin to rev-vdW-DF2, and RPBE has no dispersion, which can give a molecule a false barrier to landing. The model has only the film's own surface and buries free carbon only where a quantity says so, so it can miss the decomposition that ends a real window. It assumes that by-products never return, so that an uphill cycle can run, that a dose of Si or B limits itself, and that just one layer of a compound film can react in a cycle, and mixes freely. It also assumes that H and a co-reactant's own species don't crowd the precursor's, though in DFT's layers they do. Many windows rest on that, so a note gives rev-vdW-DF2's value with shared crowding where it differs. Each cycle has its own list of steps, whose choice can change a carbon-bearing precursor's growth hundreds of times, and decide whether there is any. A full layer can jam, since a step's products need their whole size in it, which can give a false lack of growth. Growth can be very sensitive to those sizes: making one residue 7% smaller cut one cycle's a hundredfold, and giving fragments that differ only in H their own sizes, in place of one, moved some onsets by over 200 K, in several functionals alike. Growth counts as the film's where it's near its composition, the precursor doesn't go on depositing with its residues, and no one foreign solid stays favoured, with over one atom a nm² of its foreign elements on the face, through all the doses (in unlimited growth, the precursor's) of the last cycle, or of most of the last ones where they swing. One usually is after some dose, so a real film may be impure. Growth doesn't count as self-limited where a longer dose of the precursor, or of a co-reactant with Al or Zn, was found to raise the deposit steeply, to several layers. All four functionals put every checked deposition from a halide, a carbonyl or RuO4 too far uphill, by about half of its enthalpy's mean size, so a lack of growth, or etching, may be false even where they agree. This model missed our pass mark against published processes (70% of each outcome right, and temperatures within 50 K, better than guessing their median and 75% in order). So did an earlier version, whose cases guided its changes. It ran at its own doses, on flat faces, and is fitted to no case, but wasn't built blind to any. Growth counted, self-limited or not, at any temperature that the paper tried, unless one foreign solid stayed favoured. The figures are rev-vdW-DF2's. Its new cases are too few for a pass. Of 6 processes that grew the metal, it grew it in 3, but all of those are just old cases with one more dose. In 6 that grew an oxide or a nitride, it grew no metal, but nothing else either. For 7 precursors, its temperatures of decomposition were a mean 219 K from the published ones (42% of the absolute temperature; +162 K with its sign), or 120 K (23%; +40 K) if their carbon can become graphite, against 85 K for guessing their median. Many of the published ones are only upper bounds, and one is disputed. On the old cases, which are no test of the changes, it grew the metal in 19 of the 24 that did (RPBE in 4, and rev-vdW-DF2 in 2 if every adsorbate crowds every other), and wrongly in 3 of the 11 that didn't. It was off by 78 K (16%; +58 K) in 18 lowest reported temperatures of growth, against 47 K for guessing, and by 267 K (50%; +255 K) in 8 of decomposition, or 126 K (24%; +37 K) with graphite, against 86 K. Temperatures outside 50 to 650 °C count as those ends, and without graphite 9 of the 15 precursors didn't decompose below 650 °C. Most of the processes that grew the metal burn the ligands of Ru, Rh or Ir, and none confirms the model's growth from a chloride, or of a silicide or an aluminide. The model also missed our pass mark on published processes for Co, Cu, Ni, Pt, W and four nitrides, with no silicide or aluminide among them. They were listed beforehand, but the model was then changed after runs on closely related cycles, and a few weren't calculated. In rev-vdW-DF2 it grew the metal in 13 of 15 that did (7 if every adsorbate crowds every other, and 4 in RPBE), though two of those were only a Cu precursor's own decomposition. The count stayed at 13 until more of nitrogen's steps were added, which made it 14, but that came after these results had been seen, so the gain is no test. It grew the metal in just 2 of 12 more that had been set aside as poorer tests. It grew a conducting nitride in 2 of 10 that did, and only from 450 °C. Of 28 that gave an oxide, another nitride or nothing, it wrongly grew the conductor in 11 (4 with that crowding), and nothing in 14. With O₂ or O₃ as the only co-reactant, all 12 processes of Co, Cu, Ni and W really gave oxides, but it gave the metal in 7. It was off by a mean 122 K (23% of the absolute temperature; +89 K with its sign) in 11 lowest reported temperatures of growth, most of all on the nitrides, against 79 K for guessing their median. In 11 temperatures of decomposition, many only bounds and none on Cu or Ni, it was off by 264 K (51%; +264 K), or 135 K (26%; +84 K) with graphite, against 66 K. Those figures count as 650 °C the 2 that didn't grow below that, and the 7 that didn't decompose (1 with graphite)."], "members": [{"member": "W(110)", "note": "With shared crowding, 0 K. At 300 °C rev-vdW-DF2 favours solid WSi2 after Si2H6, by 0.57 eV an atom. The model keeps such atoms on top, for another dose to remove, so a real film may be less pure, or that solid. SiO or WO2F2 leaves as fast as its vapour pressure in the model allows at 100 to 150 and 550 to 650 °C in rev-vdW-DF2; 200 to 275 °C in r²SCAN+rVV10; 150 to 225 and 550 to 650 °C in optB88-vdW; 425 to 500 °C in RPBE. That rate is an upper bound, and the pressure can be several powers of ten off, so any etching, onset or end of growth there is unsure. At 100 to 125 °C in rev-vdW-DF2 the cycles don't settle, but swing, and their mean is given. Such swings need the model's uniform layer, and may not be real. Near or below the simulated amounts of O*, DFT's layers rebuild the face or react, so their saturation is unsure, and a real face may go on reacting.", "rev-vdW-DF2": 250.0, "r²SCAN+rVV10": 150.0, "optB88-vdW": 200.0, "RPBE": 250.0}, {"member": "tetragonal WSi₂(112)", "note": "SiO leaves as fast as its vapour pressure in the model allows at 550 to 600 °C in rev-vdW-DF2; 550 to 650 °C in optB88-vdW. That rate is an upper bound, and the pressure can be several powers of ten off, so any etching, onset or end of growth there is unsure. Near or below the simulated amounts of F*, O* and Si*, DFT's layers rebuild the face or react, so their saturation is unsure, and a real face may go on reacting.", "rev-vdW-DF2": 0.0, "r²SCAN+rVV10": 0.0, "optB88-vdW": 0.0, "RPBE": 0.0}], "agreement": {"margin": 25.0, "all methods but RPBE": {"on_each_member's_sign": {"agree": 1, "disagree": 0, "too_close_to_tell": 1}, "on_each_pair's_order": {"agree": 1, "disagree": 0}}, "all methods": {"on_each_member's_sign": {"agree": 1, "disagree": 0, "too_close_to_tell": 1}, "on_each_pair's_order": {"agree": 1, "disagree": 0}}, "r²SCAN+rVV10 against rev-vdW-DF2": {"on_each_member's_sign": {"agree": 1, "disagree": 0, "too_close_to_tell": 1}, "on_each_pair's_order": {"agree": 1, "disagree": 0}, "mean_difference": -50.0, "mean_absolute_difference_as_percent_of_the_mean_size": 40.0, "mean_absolute_difference_in_changes_between_members_as_percent_of_their_mean_size": 40.0}, "optB88-vdW against rev-vdW-DF2": {"on_each_member's_sign": {"agree": 1, "disagree": 0, "too_close_to_tell": 1}, "on_each_pair's_order": {"agree": 1, "disagree": 0}, "mean_difference": -25.0, "mean_absolute_difference_as_percent_of_the_mean_size": 20.0, "mean_absolute_difference_in_changes_between_members_as_percent_of_their_mean_size": 20.0}, "RPBE against rev-vdW-DF2": {"on_each_member's_sign": {"agree": 1, "disagree": 0, "too_close_to_tell": 1}, "on_each_pair's_order": {"agree": 1, "disagree": 0}, "mean_difference": 0.0, "mean_absolute_difference_as_percent_of_the_mean_size": 0.0, "mean_absolute_difference_in_changes_between_members_as_percent_of_their_mean_size": 0.0}}}]}